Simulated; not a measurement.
{"formula": "RaFe2S4", "space_group": "I4/m", "property": "Bader charges", "method": {"name": "r²SCAN, with Bader's analysis of the density", "program": "our DFT code", "known_error": "In our tests on over 100 crystals, our DFT code's and VASP's mean charges of an element differed by 0.01 e in the median, and by about 0.3 e at most, in perchlorates, where our DFT code's match a calculation with all the electrons."}, "notes": ["A Bader charge is not an oxidation state: in a salt it's usually smaller, and in an alloy it also counts how the atoms share the space.", "Our own script averages the atoms' charges, and gives any maximum of the density on a bond between two like atoms of a non-metal or metalloid to those atoms.", "The values leave out spin–orbit coupling.", "The remaining notes are on the crystal's structure and ground state.", "Nearly all the compounds of Ra from which the hull is built are copies of like elements' compounds, so a missing competing phase is likelier than usual.", "r²SCAN can choose the wrong magnetic order, or give one to a crystal that really has none."], "caution": "The crystal's structure or ground state is in some doubt; see the notes after the results.", "structure": {"cell": {"a": 7.871, "c": 5.35}, "sites": [["Ra", "2a", 0, 0, 0], ["Fe", "4d", 0, 0.5, 0.25], ["S", "8h", 0.1944, 0.3861, 0]], "relaxed_in": "r²SCAN", "starting_structure": "a guess, made by putting other elements into another crystal's structure, with its cell estimated from like compounds, by learned potentials and a fit to DFT's volumes"}, "values": {"mean_charges_e": {"Ra": 1.62, "Fe": 1.08, "S": -0.94}, "mean_basin_volumes_Å3": {"Ra": 31.5, "Fe": 11.2, "S": 28.0}}, "ground_state": {"method": "r²SCAN", "program": "our DFT code", "energy_above_hull_meV_per_atom": 0, "magnetic_order": "antiferromagnetic"}, "notes_on_the_results": {"notes": ["The remaining notes are on the crystal's structure and ground state.", "Without a U, the gap in r²SCAN of a compound with moments on an open d shell can be several times too narrow."]}, "run_times": {"this_property": ["Our DFT code, r²SCAN single point with Bader charges (7 atoms, 256 k-points, spin-polarised): 33 s on 4 vCPUs (AMD EPYC)."]}}